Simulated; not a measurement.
{"formula": "Sc2TaMn5B2", "space_group": "P4/mbm", "property": "magnetocrystalline anisotropy and orbital moments", "method": {"name": "r²SCAN with spin–orbit coupling, in the projected form, by second variation, summed by tetrahedra, without the spins' canting", "program": "dft", "known_error": "On 20 ferromagnetic metals in our tests, given their measured structures and orders, it had the measured easy direction for 16 and the anisotropy constant within a factor of two for 10, but another order can reverse its sign. r²SCAN has no unique form for spins that can tilt. On 60 random magnets with small cells, in the DFT code but with smearing, older PAW data and coarser k-meshes, the spin–orbit part in its multicollinear form, which we trust less, differed from the projected form's by a median of 21%, and had the other sign for 6."}, "notes": ["The anisotropy field is 2K/M, the magnetic hardness is √(K/μ₀M²), and the bound on the energy product is for a coercivity as large as that field.", "With so heavy an element, second variation can be a third off a self-consistent result.", "The anisotropy is for 0 K, and includes the dipolar energy. We haven't tested the orbital moments against measurements.", "An element's sites are numbered as they come in the structure.", "The remaining notes are on the crystal's structure and ground state.", "The magnetic orders were compared without spin–orbit coupling, which is strong on Ta, and can change which is lowest.", "r²SCAN can give a metal moments that are too large, or that the real one lacks, and can choose the wrong order."], "structure": {"cell": {"a": 9.164, "c": 3.106}, "sites": [["Sc", "4g", 0.1759, 0.6759, 0], ["Ta", "2a", 0, 0, 0], ["Mn", "2c", 0, 0.5, 0.5], ["Mn", "8j", 0.0688, 0.2241, 0.5], ["B", "4g", 0.3823, 0.8823, 0]], "relaxed_in": "r²SCAN", "starting_structure": "a guess, made by putting other elements into a known structure and scaling its cell"}, "values": {"anisotropy_constant_MJ_per_m3": 1.79, "anisotropy_energy_meV_per_magnetic_atom": 0.29, "easy_axis": "c", "direction_is_clear_of_the_k_point_error": true, "anisotropy_field_T": 5.2, "magnetic_hardness_parameter": 1.74, "bound_on_the_energy_product_kJ_per_m3": 148, "spin_magnetisation_T": 0.86, "orbital_moments_μB": {"spins along c": {"Sc": 0.001, "Ta": -0.046, "Mn1": 0.014, "Mn2": 0.004}, "spins along a": {"Sc": 0.002, "Ta": -0.058, "Mn1": 0.014, "Mn2": 0.01}}}, "ground_state": {"method": "r²SCAN", "program": "dft", "energy_above_hull_meV_per_atom": 132, "magnetic_order": "ferrimagnetic"}, "notes_on_the_results": {"notes": ["Spin–orbit coupling is added to the collinear state by second variation. In r²SCAN the spin moments within atomic spheres are Sc −0.31, Ta −0.71, Mn1 2.22, Mn2 2.40, B −0.23 μB. The magnetic atoms are taken to be those of Mn1 and Mn2.", "The easy axis is c. Spins at right angles to it, along a, cost 0.291 meV per magnetic atom more, so K = 1.79 MJ/m³, to within about 0.07 from the k-points and how they are summed.", "In meV per magnetic atom, the energy along a less that along c is made of +0.298 from spin–orbit coupling in second variation with smearing, +0.004 from removing the smearing and −0.010 from the dipolar fields between the atoms (without a sample's shape). Half the change in each element's spin–orbit energy is Sc −0.006, Ta +0.414, Mn −0.146, B +0.000. That splits what two elements cause together equally between them, and would add up to the first part if second order were exact.", "Orbital moments are means over a site's atoms, projected on orthogonalised (Löwdin) atomic orbitals, in second variation, and positive where parallel to the atom's spin.", "The dipolar part is summed over the spin density of the run without spin–orbit coupling. It leaves out each atom's field on itself, taking an atom to be all the points that lie nearest to it. With touching spheres as the atoms, it would be −0.009 meV per magnetic atom, in place of −0.010.", "In its projected form, r²SCAN sees the spin density only along the direction that is being tested, so a tilt of the spins away from that direction has no exchange field. Symmetry lets the spins cant when they lie along some of these directions. The projected form leaves out the energy of that canting, which can exceed the whole anisotropy, and reverse its sign.", "The finest k-mesh has 1,296 points. The directions' energies are summed on it by tetrahedra, which have no smearing but converge more slowly with the k-mesh. The density, the spin and orbital moments and the elements' shares have a Gaussian smearing of 0.1 eV. The PAW data and the cutoff, of 528 eV, are the defaults of the DFT code."]}, "run_times": {"this_property": ["r²SCAN single point (20 atoms, 162 k-points, spin-polarised): 39 s on 8 vCPUs (Intel Xeon).", "NumPy and SciPy, dipolar sum over the spin density: 12 s on 8 vCPUs (Intel Xeon).", "r²SCAN single point with force-theorem magnetic anisotropy, continued from the converged state (20 atoms, 162 k-points, 1,296-point k-mesh for the non-self-consistent bands, spin-polarised): 6.4 min on 8 vCPUs (Intel Xeon).", "Together these used 58 vCPU-minutes."]}}